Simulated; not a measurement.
{"formula": "YNi3Ga2", "space_group": "P-62m", "property": "plasma frequency and Fermi velocity", "method": {"name": "r²SCAN", "program": "The DFT code and BoltzTraP2 26.3.1", "known_error": "In our tests on 28 metals, its plasma frequencies missed the measured ones by 13% in the median and were mostly too high, most of all in the magnets Fe and FeSn, at 1.7 and 2.6 times the measured."}, "notes": ["BoltzTraP2 interpolated the bands from 459 irreducible k-points. The sums over the Fermi surface are at 300 K, without spin–orbit coupling. The plasma frequency is Drude's, unscreened. All electrons are taken to have one mean free path λ, which isn't calculated. Correlations that make electrons heavier are left out."], "values": {"plasma_frequency_eV": 3.13, "rms_fermi_velocity_1e5_m_per_s": 3.12, "resistivity_times_mean_free_path_1e-16_ohm_m2": 17.4, "lowest_plasma_frequency_eV": 2.91, "highest_plasma_frequency_eV": 3.51, "resistivity_times_mean_free_path_along_best_axis_1e-16_ohm_m2": 12.2, "resistivity_times_mean_free_path_along_worst_axis_1e-16_ohm_m2": 22.2}, "structure": {"cell": {"a": 8.72, "c": 4.037}, "sites": [["Y", "1a", 0, 0, 0], ["Y", "2d", "1/3", "2/3", 0.5], ["Ni", "3g", 0.29, 0, 0.5], ["Ni", "6j", 0.1716, 0.7981, 0], ["Ga", "3f", 0.4772, 0, 0], ["Ga", "3g", 0.7282, 0, 0.5]], "relaxed_in": "r²SCAN", "starting_structure": "a guess, made by putting other elements into another crystal's structure, and relaxing or resizing it with learned potentials"}, "ground_state": {"method": "r²SCAN", "program": "dft", "energy_above_hull_meV_per_atom": 0, "magnetic_order": "none"}, "notes_on_the_results": {"notes": ["The plasma frequency is 2.91 eV in the ab plane and 3.51 along c, with a root mean square of 3.13. On their own k-mesh, these sums have 0.57 states per eV and atom at the Fermi level.", "The resistivity times λ is 22.2 × 10⁻¹⁶ Ω m² in the ab plane and 12.2 along c, with a harmonic mean of 17.4."]}, "run_times": {"this_property": ["r²SCAN single point with band energies, 7 runs (18 atoms, 250 k-points): from 14 s (bands at 90 k-points) to 1.7 min (bands at 459 k-points) on 16 vCPUs, summing to 6.2 min.", "BoltzTraP2, band interpolation and Boltzmann transport, 4 runs (18 atoms, 11 bands): from 3 s (42 irreducible k-points) to 6 s (459 irreducible k-points) on 4 vCPUs (AMD EPYC), summing to 15 s.", "Together these used 1.7 vCPU-hours."]}}